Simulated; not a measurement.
{"series": "Adsorption of SiH2(NEt2)2 on α-Al₂O₃(0001)", "what_changes": "how the surface is ended", "about": "These values are gathered from the members' own records, and the series may have further members that aren't given here. A pair of members is compared in the methods that have both. The methods disagree on it if two put it in opposite orders, each by more than any stated margin, and it's otherwise too close to tell if one is within that margin. Signs are counted likewise. A percentage is null where the mean size is within the margin. Agreement between methods doesn't show that they're right.", "quantities": [{"quantity": "adsorption energy, in eV", "methods_and_checks": ["Plane-wave PAW DFT, with one adsorbate in a periodic slab's cell. A learned potential proposed the poses, r²SCAN+rVV10 relaxed the best, and the other functionals took its lowest structure, which they relaxed again on metals and left as it was elsewhere, so another form may be lower in them. Each value is for the lowest structure found in which the adsorbate stays whole, counted from the clean slab and the free adsorbate, and is negative for binding. A member that reacted in every start, or in effect in its lowest structure, is missing. Reactions weren't searched for and no barrier was calculated, so a member with no remark on a lower product may be only metastable too. Members can also differ in their cell, as each one's coverage shows, and unlike surfaces in their slab's thickness and in how fully they're ended."], "members": [{"member": "bare α-Al₂O₃(0001)", "note": "0.7 per nm²; N bonded to the surface's Al at 1.88 Å, with 2 Si–N bonds much stretched; its class is unchecked against measurements; its own record has a doubt", "r²SCAN+rVV10": -3.35, "rev-vdW-DF2": -3.05, "RPBE-D3": -3.15, "HSE06-D3": -3.61, "ωB97M-V": -3.47}, {"member": "fluorinated α-Al₂O₃(0001), with 15.3 bridging F per nm²", "note": "0.7 per nm²; no bond to the surface; its class is unchecked against measurements", "r²SCAN+rVV10": -0.55, "rev-vdW-DF2": -0.48, "RPBE-D3": -0.57, "HSE06-D3": -0.68, "ωB97M-V": -0.61}, {"member": "hydroxylated α-Al₂O₃(0001), with 15.3 bridging OH per nm²", "note": "0.7 per nm²; no bond to the surface; its class is unchecked against measurements", "r²SCAN+rVV10": -0.84, "rev-vdW-DF2": -0.73, "RPBE-D3": -0.94, "HSE06-D3": -0.95, "ωB97M-V": -0.92}], "agreement": {"margin": 0.05, "all methods": {"on_each_member's_sign": {"agree": 3, "disagree": 0}, "on_each_pair's_order": {"agree": 3, "disagree": 0}}, "rev-vdW-DF2 against r²SCAN+rVV10": {"on_each_member's_sign": {"agree": 3, "disagree": 0}, "on_each_pair's_order": {"agree": 3, "disagree": 0}, "mean_difference": 0.16, "mean_absolute_difference_as_percent_of_the_mean_size": 10.1, "mean_absolute_difference_in_changes_between_members_as_percent_of_their_mean_size": 8.2}, "RPBE-D3 against r²SCAN+rVV10": {"on_each_member's_sign": {"agree": 3, "disagree": 0}, "on_each_pair's_order": {"agree": 3, "disagree": 0}, "mean_difference": 0.0267, "mean_absolute_difference_as_percent_of_the_mean_size": 6.8, "mean_absolute_difference_in_changes_between_members_as_percent_of_their_mean_size": 10.7}, "HSE06-D3 against r²SCAN+rVV10": {"on_each_member's_sign": {"agree": 3, "disagree": 0}, "on_each_pair's_order": {"agree": 3, "disagree": 0}, "mean_difference": -0.167, "mean_absolute_difference_as_percent_of_the_mean_size": 10.5, "mean_absolute_difference_in_changes_between_members_as_percent_of_their_mean_size": 5.4}, "ωB97M-V against r²SCAN+rVV10": {"on_each_member's_sign": {"agree": 3, "disagree": 0}, "on_each_pair's_order": {"agree": 3, "disagree": 0}, "mean_difference": -0.0867, "mean_absolute_difference_as_percent_of_the_mean_size": 5.5, "mean_absolute_difference_in_changes_between_members_as_percent_of_their_mean_size": 2.1}}}]}